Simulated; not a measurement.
{"series": "Adsorption of HF on the hydroxylated (100) faces of Si and Ge, beyond DFT", "what_changes": "the share of Ge", "about": "These values are gathered from the members' own records, and the series may have further members that aren't given here. A pair of members is compared in the methods that have both. The methods disagree on it if two put it in opposite orders, each by more than any stated margin, and it's otherwise too close to tell if one is within that margin. Signs are counted likewise. A percentage is null where the mean size is within the margin. Agreement between methods doesn't show that they're right.", "quantities": [{"quantity": "adsorption energy, in eV", "methods_and_checks": ["Plane-wave PAW DFT, with one adsorbate in a periodic slab's cell. A learned potential proposed the poses, r²SCAN+rVV10 relaxed the best, and the other functionals took its lowest structure, which they relaxed again on metals and left as it was elsewhere, so another form may be lower in them. Each value is for the lowest structure found in which the adsorbate stays whole, counted from the clean slab and the free adsorbate, and is negative for binding. A member that reacted in every start, or in effect in its lowest structure, is missing. Reactions weren't searched for and no barrier was calculated, so a member with no remark on a lower product may be only metastable too. Members can also differ in their cell, as each one's coverage shows, and unlike surfaces in their slab's thickness and in how fully they're ended. The methods beyond DFT are single points on r²SCAN+rVV10's structures. The RPA takes the whole slab and PBEsol's orbitals, and rSE adds renormalised single excitations. A CCSD(T)-corrected value is RPA+rSE's on the slab, or failing that r²SCAN+rVV10's, plus CCSD(T)'s difference from it on a capped cluster."], "members": [{"member": "Si(100)-(2×1), with one OH and one H on each dimer, and every OH on the same side of the row", "note": "0.8 per nm²; hydrogen-bonded; counted from a metastable form of the clean slab; in r²SCAN+rVV10 its class is unchecked against measurements; in CCSD(T) its class is unchecked against measurements", "CCSD(T)-corrected": -0.64, "RPA+rSE": -0.7, "RPA": -0.57, "r²SCAN+rVV10": -0.73, "rev-vdW-DF2": -0.7, "RPBE-D3": -0.61, "HSE06-D3": -0.69, "ωB97M-V": -0.66}, {"member": "Si₀.₅Ge₀.₅(100), with OH on each dimer's Si and H on its Ge, on alternate sides of the row", "note": "0.8 per nm²; hydrogen-bonded; in r²SCAN+rVV10 its class is unchecked against measurements; in RPA+rSE its class is unchecked against measurements", "RPA+rSE": -0.68, "RPA": -0.56, "r²SCAN+rVV10": -0.72, "rev-vdW-DF2": -0.67, "RPBE-D3": -0.56, "HSE06-D3": -0.66, "ωB97M-V": -0.67}, {"member": "Ge(100)-(2×1), with one OH and one H on each dimer, and every OH on the same side of the row", "note": "0.8 per nm²; hydrogen-bonded; in r²SCAN+rVV10 its class is unchecked against measurements; in RPA+rSE its class is unchecked against measurements", "RPA+rSE": -0.76, "RPA": -0.63, "r²SCAN+rVV10": -0.81, "rev-vdW-DF2": -0.76, "RPBE-D3": -0.66, "HSE06-D3": -0.75, "ωB97M-V": -0.74}], "agreement": {"margin": 0.05, "all methods": {"on_each_member's_sign": {"agree": 3, "disagree": 0}, "on_each_pair's_order": {"agree": 1, "disagree": 0, "too_close_to_tell": 2}}, "RPA against RPA+rSE": {"on_each_member's_sign": {"agree": 3, "disagree": 0}, "on_each_pair's_order": {"agree": 2, "disagree": 0, "too_close_to_tell": 1}, "mean_difference": 0.127, "mean_absolute_difference_as_percent_of_the_mean_size": 17.8, "mean_absolute_difference_in_changes_between_members_as_percent_of_their_mean_size": 12.5}, "r²SCAN+rVV10 against RPA+rSE": {"on_each_member's_sign": {"agree": 3, "disagree": 0}, "on_each_pair's_order": {"agree": 2, "disagree": 0, "too_close_to_tell": 1}, "mean_difference": -0.04, "mean_absolute_difference_as_percent_of_the_mean_size": 5.6, "mean_absolute_difference_in_changes_between_members_as_percent_of_their_mean_size": 25.0}, "rev-vdW-DF2 against RPA+rSE": {"on_each_member's_sign": {"agree": 3, "disagree": 0}, "on_each_pair's_order": {"agree": 2, "disagree": 0, "too_close_to_tell": 1}, "mean_difference": 0.00333, "mean_absolute_difference_as_percent_of_the_mean_size": 0.5, "mean_absolute_difference_in_changes_between_members_as_percent_of_their_mean_size": 12.5}, "RPBE-D3 against RPA+rSE": {"on_each_member's_sign": {"agree": 3, "disagree": 0}, "on_each_pair's_order": {"agree": 1, "disagree": 0, "too_close_to_tell": 2}, "mean_difference": 0.103, "mean_absolute_difference_as_percent_of_the_mean_size": 14.5, "mean_absolute_difference_in_changes_between_members_as_percent_of_their_mean_size": 37.5}, "HSE06-D3 against RPA+rSE": {"on_each_member's_sign": {"agree": 3, "disagree": 0}, "on_each_pair's_order": {"agree": 2, "disagree": 0, "too_close_to_tell": 1}, "mean_difference": 0.0133, "mean_absolute_difference_as_percent_of_the_mean_size": 1.9, "mean_absolute_difference_in_changes_between_members_as_percent_of_their_mean_size": 12.5}, "ωB97M-V against RPA+rSE": {"on_each_member's_sign": {"agree": 3, "disagree": 0}, "on_each_pair's_order": {"agree": 2, "disagree": 0, "too_close_to_tell": 1}, "mean_difference": 0.0233, "mean_absolute_difference_as_percent_of_the_mean_size": 3.3, "mean_absolute_difference_in_changes_between_members_as_percent_of_their_mean_size": 37.5}}}]}